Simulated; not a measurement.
{"what": "One Ar atom of 25 eV hits a monolayer of WSe₂, along the normal, as an ion from a plasma would", "aimed_at": "point 2 of an evenly scattered sequence", "series": "Other records change one of the energy, the projectile, the angle, the aim and the surface.", "method": "Born–Oppenheimer dynamics on r²SCAN forces from plane-wave PAW DFT in VASP, at a cutoff of 400 eV, with the PAW files Se_GW, W_sv_GW and Ar_GW, the Γ point, Gaussian smearing of 0.08 eV and no dipole correction. Our script moved the atoms by velocity Verlet, with a varying time step. The slab was relaxed in r²SCAN, to forces of 0.03 eV/Å, and starts at rest, with no thermal or zero-point motion. The Ar arrives as a neutral atom with 25 eV far from the surface, and stands for an ion that has been neutralised on its way in. Atoms over 6.8 Å to the side of the first contact have a weak friction, which takes up what would have spread sideways, unless the projectile has touched them or they're off their sites. Spin-polarised states are tried as atoms come loose. They're also tried every 70 steps while a bond is broken. From 410 fs on, up to 32 more trials come every four steps while a recoil of B, C, N, O, S, Se, Mo or W that has been torn from its bonds has no moment, or has come back with a high spin (when a lower one is tried), and up to 20 of them every ten steps while a bond is broken and there's no spin. A torn recoil counts as loose. If a trial's state is lower, and the atom or group that gains the moment is loose, that gets the difference back as motion, having been pulled back by too high a state. Otherwise the difference is lost. Whatever comes clear of the slab is taken out of the cell, and its energy is corrected for the rest of its way by calculating it and the slab apart. The run ends 60 fs after the last atom had 1 eV or was on its way out, or at a limit of time or steps. It goes on for up to 510 fs after the hardest collision while a halogen, or a projectile heavier than He, is driven in and most of the energy is potential, since it may then rebound. If a bond has changed, or the slab has gained or lost an atom, it's then relaxed with its back held, which is a sudden quench.", "surface": "The sheet has the bulk crystal's lattice, and hangs free. For this impact it was repeated sideways, to 1.94 times the area. The cell is W₃₁Se₆₂, over 292 Å², and 3.3 Å thick.", "known_errors": "This is one trajectory, and no yield or mean. The first collision changes smoothly with the aim and the energy, but what leaves and what damage stays can change wholly with a shift of a few tenths of an Å, as a real surface's vibrations would bring. The surface is undamaged, where one under a plasma is soon disordered. The electrons stay in their ground state, so an ion's neutralisation energy and any heating of the electrons are left out. Along the part of its path that lies no more than 1 Å outside the slab, Lindhard and Scharff's formula puts the projectile's loss to them at 0.5 eV (2% of its energy), which is only a rough guide for so slow an atom, and ignores the slab's gap, which should lessen it. The usual cells' sizes and frictions were tested with the learned potential NEP89 and a ZBL repulsion, on 780 impacts of Ar at 25 to 75 eV on 13 surfaces, against cells of about 800 to 1,500 atoms, which for the amorphous ones were wider but no deeper. The projectile's fate was the same in 97%, and the energy that it kept differed by a mean 0.4% of the impact's. Where either cell lost an atom off its top, both lost as many in about 70%. The counts of broken bonds differed by 28% of their mean. The sheet has no substrate, which would stiffen it, and could catch or send back what passes through. This sort of impact hasn't been checked against measurements.", "depths": "Depths count down from the host's top, which is the highest atom of its own elements in the slab at rest, outside any loose molecule, and are negative above that. Bonds are judged by distance.", "first_atoms_near_the_line_of_flight_in_r²SCAN": [{"atom": "Se", "depth_Å": 0.0, "off_the_line_by_Å": 1.12, "bonded_to": "3 W", "its_shortest_bond_Å": 2.53, "Bader_charge_e": -0.57}, {"atom": "W", "depth_Å": 1.67, "off_the_line_by_Å": 1.16, "bonded_to": "6 Se", "its_shortest_bond_Å": 2.53, "Bader_charge_e": 1.14}, {"atom": "Se", "depth_Å": 3.33, "off_the_line_by_Å": 1.12, "bonded_to": "3 W", "its_shortest_bond_Å": 2.53, "Bader_charge_e": -0.57}], "outcome_in_r²SCAN": "The Ar is reflected, and keeps 6.18 eV (24.7% of its energy). Nothing else leaves within 495 fs. No bond is left broken or new.", "the_trajectory_in_r²SCAN": {"fs": 495, "steps": 126, "the_projectile's_greatest_depth_Å": -0.55, "its_closest_approaches_Å": {"Se": 1.74, "W": 2.54}, "falls_to_a_lower_electronic_state": ["0.02 eV at 182 fs"], "what_came_clear": [{"what": "Ar", "through": "the top", "clear_after_fs": 129, "kinetic_energy_far_away_eV": 6.18, "degrees_from_the_normal": 15, "turned_by_degrees": 165, "cost_of_the_rest_of_its_way_when_taken_out_eV": 0.02}], "greatest_kinetic_energy_of_one_of_the_slab's_atoms_eV": {"Se": {"in_the_trajectory": 5.79, "from_a_head-on_collision_of_two_free_atoms": 22.31}, "W": {"in_the_trajectory": 4.22, "from_a_head-on_collision_of_two_free_atoms": 14.66}}, "where_the_energy_is_at_the_end_eV": {"the_motion_of_all_that_left": 6.18, "the_motion_of_all_that_stayed": 7.41, "potential_energy": 8.61, "taken_up_by_friction": 2.68, "lost_in_changes_of_electronic_state": 0.02, "lost_by_the_total's_error": 0.1}, "some_steps": {"columns": ["fs", "the projectile's depth, Å", "its kinetic energy, eV", "its nearest atom, Å", "the slab's kinetic energy, eV", "the potential energy, eV"], "rows": [[1.2, -3.67, 25.02, "Se 3.84", 0.0, -0.02], [7.1, -3.02, 24.93, "Se 3.22", 0.0, 0.07], [13.0, -2.37, 24.17, "Se 2.63", 0.0, 0.83], [19.2, -1.73, 20.52, "Se 2.08", 0.11, 4.39], [26.4, -1.1, 11.17, "Se 1.74", 1.7, 12.19], [39.6, -0.58, 3.23, "Se 1.84", 7.13, 14.66], [59.8, -0.83, 3.11, "Se 2.49", 9.71, 12.21], [75.0, -1.41, 4.73, "Se 2.64", 10.38, 9.94], [88.1, -2.03, 5.65, "Se 2.96", 8.98, 10.43], [112.3, -3.29, 6.18, "Se 3.61", 6.44, 12.43], [124.1, -3.92, 6.2, "Se 4.11", 5.94, 12.9], [165.2, null, null, null, 7.05, 11.6], [459.4, null, null, null, 7.73, 8.61]]}}, "the_hardest_collision": {"about": "The step with the greatest force on the projectile, before anything had left. Its potential energy counts from the slab at rest and the projectile far away, and is a single point in each method on r²SCAN's structures.", "fs": 26.4, "depth_Å": -1.1, "nearest_atom": "Se", "distance_Å": 1.74, "r²SCAN_force_eV_per_Å": 27.0, "the_projectile's_kinetic_energy_eV": 11.17, "potential_energy_eV": {"r²SCAN": 12.19, "r²SCAN+rVV10": 12.02, "PBEsol": 11.43, "RPBE": 12.65}, "the_methods'_spread": "1.22 eV, which is 5% of the impact's energy"}, "tests": [{"test": "The whole impact again in PBEsol, on the slab relaxed in that at the same lattice", "outcome": "The Ar is reflected, and keeps 5.75 eV (23.0% of its energy). Nothing else leaves within 518 fs. No bond is left broken or new.", "the_projectile's_greatest_depth_Å": -0.5, "the_fastest_recoil_eV": 5.9}, {"test": "The whole impact again in RPBE, on the slab relaxed in that at the same lattice", "outcome": "The Ar is reflected, and keeps 6.38 eV (25.5% of its energy). Nothing else leaves within 518 fs. No bond is left broken or new.", "the_projectile's_greatest_depth_Å": -0.56, "the_fastest_recoil_eV": 5.86}], "starting_structure": {"about": "36 atoms at and beneath the first contact, relaxed in r²SCAN. All places are in Cartesian Å, with x and y from the aim, and z from the host's top. The line of flight crosses x = y = 0 at z = 2.00.", "cell": [[11.55, -14.289, 0.0], [6.6, 17.147, 0.0], [0.0, 0.0, 17.3]], "r²SCAN_gap_on_these_k-points_eV": 2.23, "atoms": ["Se 0.63 0.93 0.00", "Se -1.02 -1.93 0.00", "Se -2.67 0.93 0.00", "Se 2.28 -1.93 0.00", "Se -1.02 3.79 0.00", "Se 3.93 0.93 0.00", "Se 2.28 3.79 0.00", "Se -4.32 -1.93 0.00", "Se 0.63 -4.79 0.00", "Se -2.67 -4.79 0.00", "Se -4.32 3.79 0.00", "Se 5.58 -1.93 0.00", "Se -5.97 0.93 0.00", "Se 3.93 -4.79 0.00", "W 0.63 -0.98 -1.67", "W -1.02 1.88 -1.67", "W -2.67 -0.98 -1.67", "W 2.28 1.88 -1.67", "W -1.02 -3.84 -1.67", "W 3.93 -0.98 -1.67", "W 2.28 -3.84 -1.67", "W -4.32 1.88 -1.67", "W 0.63 4.74 -1.67", "W -2.67 4.74 -1.67", "W -4.32 -3.84 -1.67", "W 5.58 1.88 -1.67", "W -5.97 -0.98 -1.67", "Se 0.63 0.93 -3.33", "Se -1.02 -1.93 -3.33", "Se -2.67 0.93 -3.33", "Se 2.28 -1.93 -3.33", "Se -1.02 3.79 -3.33", "Se 3.93 0.93 -3.33", "Se 2.28 3.79 -3.33", "Se -4.32 -1.93 -3.33", "Se 0.63 -4.79 -3.33"]}, "run_times": ["r²SCAN relaxation in VASP (93 atoms): 1,131 s on 32 vCPUs (AMD EPYC).", "single points of a free atom or molecule in VASP, in several spin states (r²SCAN) (1 atoms): 32 s on 16 vCPUs (AMD EPYC).", "a leg of a r²SCAN trajectory in VASP, 3 runs (94 atoms): 2,072 to 7,299 s each on 32 vCPUs (AMD EPYC, Intel Xeon).", "single points in VASP (r²SCAN, r²SCAN+rVV10, PBEsol, RPBE), 2 runs (93 to 94 atoms): 369 to 606 s each on 32 vCPUs (AMD EPYC, Intel Xeon).", "single points of a free atom or molecule in VASP, in several spin states (r²SCAN, r²SCAN+rVV10, PBEsol, RPBE) (1 atoms): 54 s on 16 vCPUs (AMD EPYC).", "r²SCAN single point in VASP, with Bader's charges by critic2 (93 atoms): 375 s on 32 vCPUs (Intel Xeon).", "PBEsol relaxation in VASP (93 atoms): 361 s on 32 vCPUs (Intel Xeon).", "single points of a free atom or molecule in VASP, in several spin states (PBEsol) (1 atoms): 13 s on 16 vCPUs (AMD EPYC).", "a leg of a PBEsol trajectory in VASP (94 atoms): 6,067 s on 32 vCPUs (AMD EPYC).", "RPBE relaxation in VASP (93 atoms): 508 s on 32 vCPUs (Intel Xeon).", "single points of a free atom or molecule in VASP, in several spin states (RPBE) (1 atoms): 24 s on 16 vCPUs (AMD EPYC).", "a leg of a RPBE trajectory in VASP, 2 runs (94 atoms): 1,611 to 7,240 s each on 32 vCPUs (AMD EPYC, Intel Xeon)."]}